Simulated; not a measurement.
{"property": "nucleation of a metal on a surface: a small cluster, flat against heaped", "metal": "Fe", "atoms": 6, "substrate": "monolayer MoS₂", "series": ["Fe clusters on monolayer MoS₂, by the number of atoms", "Clusters of 6 atoms on monolayer MoS₂, by the metal", "Clusters of 6 Fe atoms, by the substrate"], "slab": "It's one free-standing layer. Its cell has 48 atoms.", "method": "Plane-wave PAW DFT in our DFT code, with a dipole correction, a 2×2 k-mesh and 0.03 eV of Gaussian smearing, from which the energies are extrapolated to none. r²SCAN+rVV10 (cutoff 510 eV) chose the structures. PBEsol (420 eV) and rev-vdW-DF2 (420 eV) relaxed those again wherever they give a value, with no wider search. Each of these has its own lattice constant. HSE06+D3(BJ) (420 eV) gives single points on r²SCAN+rVV10's structures. In our DFT code each final energy had a search for lower electronic states with collinear spins, which doesn't try every magnetic order. There is no spin–orbit, zero-point or thermal term, and no vibrations were calculated. The free atom is in each method's lowest state, which needn't be the real atom's.", "search": "The learned potentials PET-MAD-S v1.6.0 and PET-OMat-S v1.0.0 (with D3) and a third one relaxed 490 random, grown and altered starts, and any that split or came within 4.3 Å of its periodic image was dropped. r²SCAN+rVV10 at 450 eV on a 1×1 k-mesh shifted off Γ began to relax 22 of their low structures, and went on with 8, of which 4 had the full settings. A potential also chose some of the relaxations' steps, but every structure here ends on DFT's own forces (at most 0.06 eV/Å, or 0.08 in the other relaxed methods).", "definitions": "A cluster is heaped if an atom sits on top of others, or stands over 1.2 Å above one and clearly further from the slab, so an upright one counts. Any other is called flat, and can be tilted, puckered or even three-dimensional. Either may be a saddle. One under which a bond of the slab has parted counts apart, as reacted. Reactions, alloying and defects weren't searched for. But for their difference, the energies are of the lower of flat and heaped, and a positive binding is a gain.", "known_errors": "This method missed our own marks against measurements. In r²SCAN+rVV10, dimers' binding on metals had a median error of 47% (0.09 eV; always guessing the measured median gives 34%), too strong in 6 of 14, with the right sign in 10 of 11 changes over 0.1 eV. Lone atoms' binding, nearly all on metals, had a median error of 26% (0.53 eV; always guessing the measured median gives 15%), too strong in 21 of 26, with the right sign in 48 of 62 changes over 0.1 eV. Whether the flat cluster of six is the lower gave the observed wetting in 50 of 59 pairs, and wrongly said 'wets' in 9 and 'does not wet' in 0, while guessing that metals alone are wetted gets 50. No nitride, silica or passivated face was among these. A search of twice the effort from another seed, on 25 random pairs of this sort, ended over 0.1 eV lower for 8 of 129 structures and as much higher for 1 (by at most 1.2 eV, or 11% of that one's binding against free atoms). It found 6 forms that the first hadn't, and missed 3. With a denser mesh (and a metal one layer thicker) or a wider sheet, the binding per atom of 12 clusters of four against free atoms moved by at most 0.09 eV (2%). Heaped less flat moved by at most 0.11 eV (10% of its mean size), but for one case whose new search missed the lowest heap, by 2.0 eV.", "doubts": ["Some of these results are doubtful; see the notes after them."], "note": "Its flat form's atoms differ in height by 0.9 Å, so that form isn't a level layer.", "energies_eV": {"heaped less flat, for the whole cluster (positive if flat is lower)": {"r²SCAN+rVV10": -1.33, "PBEsol": -1.38, "rev-vdW-DF2": -1.89, "HSE06+D3(BJ)": 0.35}, "binding per atom, against lone adatoms": {"r²SCAN+rVV10": 0.9, "PBEsol": 0.9, "rev-vdW-DF2": 0.96, "HSE06+D3(BJ)": 0.86}, "binding of the last atom, against a lone adatom": {"r²SCAN+rVV10": 1.51, "PBEsol": 1.27, "rev-vdW-DF2": 1.5}, "energy per atom over the bulk metal": {"r²SCAN+rVV10": 1.92, "PBEsol": 1.89, "rev-vdW-DF2": 1.79}, "binding per atom, against free atoms": {"r²SCAN+rVV10": 2.97, "PBEsol": 3.77, "rev-vdW-DF2": 3.24, "HSE06+D3(BJ)": 2.05}, "binding against two clusters, of 4 and 2 atoms": {"r²SCAN+rVV10": 2.32, "PBEsol": 1.74, "rev-vdW-DF2": 2.1, "HSE06+D3(BJ)": 2.25}, "binding against two clusters, of 3 and 3 atoms": {"r²SCAN+rVV10": 2.65, "PBEsol": 2.66, "rev-vdW-DF2": 2.87}}, "agreement_on_the_sign": {"heaped less flat, for the whole cluster (positive if flat is lower)": "the methods disagree", "binding per atom, against lone adatoms": "all 4 methods agree"}, "changes_of_form": ["The methods' values for the flat cluster are of unlike magnetic states, whose atoms' moments sum to 18.6 μB in r²SCAN+rVV10, 12.3 μB in PBEsol, 17.5 μB in rev-vdW-DF2 and 19.1 μB in HSE06+D3(BJ)."], "structures_in_r²SCAN+rVV10": {"surface_cell_ang": [[12.69, 0.0], [6.34, 10.99]], "flat": {"shape": "three-dimensional", "raised_atoms": 0, "distances_between_neighbours_ang": [2.31, 2.33, 2.48, 2.51, 2.53, 2.57, 2.59, 2.59, 2.63], "each_atom's_nearest_in_the_slab_ang": ["S 2.19, S 2.24, S 2.51", "S 2.37", "S 2.30", "S 2.18, S 2.30, S 2.48", "S 2.30", "S 2.27, S 2.29, S 2.50"], "heights_over_the_clean_slab's_highest_atom_but_H_ang": [1.32, 2.2, 2.16, 1.36, 2.14, 1.41], "largest_move_of_a_slab_atom_but_H_ang": 0.17, "bader_charge_e": 2.12, "atoms'_Hirshfeld_moments_muB": [2.8, 3.2, 3.3, 3.0, 3.3, 3.0], "moment_of_the_cell_muB": 18.0, "highest_filled_and_lowest_empty_level_on_the_mesh_from_the_vacuum_eV": [-4.32, -3.88], "binding_within_the_cluster_lifted_off_and_frozen_eV": 10.74, "binding_of_that_frozen_cluster_to_the_slab_eV": 5.72, "distance_to_its_periodic_image_ang": 8.5, "atoms_from_its_middle_ang": ["Fe -2.80 -0.07 -0.44", "Fe -0.61 -1.14 0.43", "Fe -0.81 1.16 0.39", "Fe 1.33 2.47 -0.41", "Fe 1.42 0.00 0.38", "Fe 1.47 -2.42 -0.35"], "nearest_slab_atoms_ang": ["S 1.56 0.79 -1.78", "S -1.49 1.05 -1.80", "S -3.21 -1.87 -1.71", "S 3.15 -1.78 -1.75", "S -0.15 -1.74 -1.82", "S -0.08 3.70 -1.76", "S 3.08 3.66 -1.70", "S 1.54 -4.52 -1.72", "S -4.74 0.91 -1.70", "Mo -3.18 0.01 -3.34", "Mo 1.53 2.76 -3.35", "Mo 1.54 -2.70 -3.34"]}, "heaped": {"shape": "three-dimensional", "raised_atoms": 2, "distances_between_neighbours_ang": [2.28, 2.28, 2.34, 2.34, 2.35, 2.35, 2.38, 2.38, 2.42, 2.42, 2.55, 2.88, 3.0], "each_atom's_nearest_in_the_slab_ang": ["S 2.57, S 2.57", "S 3.83", "S 2.46", "S 2.16, S 2.18, S 2.26", "S 3.83", "S 2.16, S 2.18, S 2.26"], "heights_over_the_clean_slab's_highest_atom_but_H_ang": [2.07, 3.58, 2.55, 1.2, 3.58, 1.2], "largest_move_of_a_slab_atom_but_H_ang": 0.18, "bader_charge_e": 1.49, "atoms'_Hirshfeld_moments_muB": [2.9, 3.2, 3.0, 2.0, 3.2, 2.0], "moment_of_the_cell_muB": 16.0, "highest_filled_and_lowest_empty_level_on_the_mesh_from_the_vacuum_eV": [-4.03, -3.6], "binding_within_the_cluster_lifted_off_and_frozen_eV": 14.26, "binding_of_that_frozen_cluster_to_the_slab_eV": 3.54, "distance_to_its_periodic_image_ang": 9.7, "atoms_from_its_middle_ang": ["Fe 0.00 -1.44 -0.30", "Fe 1.27 -0.19 1.22", "Fe 0.00 1.41 0.19", "Fe -1.50 0.20 -1.16", "Fe -1.27 -0.18 1.22", "Fe 1.50 0.20 -1.16"], "nearest_slab_atoms_ang": ["S 0.00 1.30 -2.27", "S -1.59 -1.66 -2.31", "S 1.59 -1.66 -2.31", "S -3.19 1.15 -2.31", "S 3.19 1.15 -2.31", "Mo -1.59 0.23 -3.93", "Mo 1.59 0.23 -3.93"]}}, "states_in_HSE06+D3(BJ)": {"flat": {"moment_of_the_cell_muB": 18.0, "highest_filled_and_lowest_empty_level_on_the_mesh_from_the_vacuum_eV": [-4.36, -3.52]}, "heaped": {"moment_of_the_cell_muB": 18.0, "highest_filled_and_lowest_empty_level_on_the_mesh_from_the_vacuum_eV": [-3.94, -3.39]}, "clean slab": {"band_edges_from_the_vacuum_on_a_3x3_mesh_through_Gamma_eV": [-6.38, -4.23]}, "D3's_part_of_heaped_less_flat_which_can_jump_with_coordination_eV": 1.0}, "lone_adatom": {"binding_against_the_free_atom_eV": {"r²SCAN+rVV10": 2.07, "PBEsol": 2.87, "rev-vdW-DF2": 2.28, "HSE06+D3(BJ)": 1.18}, "in_r²SCAN+rVV10": {"each_atom's_nearest_in_the_slab_ang": ["S 2.14, S 2.14, S 2.14"], "heights_over_the_clean_slab's_highest_atom_but_H_ang": [1.0], "largest_move_of_a_slab_atom_but_H_ang": 0.16, "bader_charge_e": 0.72, "atoms'_Hirshfeld_moments_muB": [2.4], "moment_of_the_cell_muB": 2.0, "highest_filled_and_lowest_empty_level_on_the_mesh_from_the_vacuum_eV": [-4.88, -3.93]}}, "free_atom's_unpaired_electrons": {"r²SCAN+rVV10": 4.0, "PBEsol": 4.0, "rev-vdW-DF2": 4.0, "HSE06+D3(BJ)": 4.0, "r²SCAN+rVV10 in VASP": 4.0}, "bulk_metal_cohesive_energy_eV": {"r²SCAN+rVV10": 4.88, "PBEsol": 5.66, "rev-vdW-DF2": 5.03}, "clean_slab_in_r²SCAN+rVV10": {"band_edges_from_the_vacuum_on_a_3x3_mesh_through_Gamma_eV": [-6.16, -4.39]}, "other_runs": "Those of the lone adatom, the clean slab and the other references are in this pair's record of two atoms, and each smaller cluster's in its own.", "notes_on_the_results": {"doubts": ["With 2, 3 and 5 Fe a reacted structure lies lower in r²SCAN+rVV10, so the intact ones that the energies use are only metastable.", "The program questioned the state or energy of the flat cluster in HSE06+D3(BJ) (dispersion_reference_change)."]}, "run_times": ["relaxations with a learned potential, and not DFT, 5 runs (54 atoms): 1 to 20 s each on one shared H100.", "search for a cluster's structures on the learned potential PET-MAD-S v1.6.0 (54 atoms): 222 s on 8 vCPUs (Intel Xeon).", "search for a cluster's structures on the learned potential PET-OMat-S v1.0.0 (54 atoms): 346 s on 8 vCPUs (AMD EPYC).", "r²SCAN+rVV10 points of a first look at a cluster, in our DFT code, 10 runs (54 atoms): 87 to 278 s each on 8 vCPUs (AMD EPYC 9755, Intel Xeon).", "r²SCAN+rVV10 points of a first look at a cluster (first steps chosen on PET-MAD-S v1.6.0, corrected to them), in our DFT code, 6 runs (54 atoms): 145 to 305 s each on 8 vCPUs (AMD EPYC 9755).", "r²SCAN+rVV10 points of a first look at a cluster (first steps chosen on PET-OMat-S v1.0.0, corrected to them), in our DFT code, 6 runs (54 atoms): 122 to 264 s each on 8 vCPUs (AMD EPYC 9755, Intel Xeon).", "r²SCAN+rVV10 points that relax a cluster, in our DFT code, 3 runs (54 atoms): 138 to 847 s each on 8 vCPUs (AMD EPYC 9755).", "r²SCAN+rVV10 points that relax a cluster (first steps chosen on PET-OMat-S v1.0.0, corrected to them), in our DFT code, 3 runs (54 atoms): 252 to 1,010 s each on 8 vCPUs (AMD EPYC 9755, Intel Xeon).", "r²SCAN+rVV10 points that relax a cluster (first steps chosen on PET-MAD-S v1.6.0, corrected to them), in our DFT code, 2 runs (54 atoms): 477 to 901 s each on 8 vCPUs (Intel Xeon).", "r²SCAN+rVV10 points that relax a cluster, with the search for lower states, in our DFT code, 5 runs (54 atoms): 840 to 2,174 s each on 16 vCPUs (Intel Xeon, Intel Xeon 6975P-C).", "r²SCAN+rVV10 points that relax a cluster, with the search for lower states (first steps chosen on PET-OMat-S v1.0.0, corrected to them), in our DFT code (54 atoms): 498 s on 16 vCPUs (AMD EPYC).", "PBEsol points that relax a cluster, with the search for lower states, in our DFT code, 2 runs (54 atoms): 451 to 1,204 s each on 16 vCPUs (Intel Xeon, Intel Xeon 6975P-C).", "rev-vdW-DF2 points that relax a cluster, with the search for lower states, in our DFT code, 2 runs (54 atoms): 360 to 418 s each on 16 vCPUs (AMD EPYC, Intel Xeon).", "HSE06+D3(BJ) single point of a cluster on its slab, with the search for lower states, in our DFT code, 2 runs (54 atoms): 2,333 to 2,914 s each on 32 vCPUs (AMD EPYC, Intel Xeon).", "r²SCAN+rVV10 single points of a cluster lifted off its slab, with the search for lower states, in our DFT code, 2 runs (6 atoms): 733 to 1,260 s each on 8 vCPUs (AMD EPYC 9755)."]}